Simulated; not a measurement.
{"material": "TiC", "structure_type": "rock salt", "space_group": "Fm-3m (225)", "method": "Plane-wave PAW DFT, on a perfect, fully ordered crystal. r²SCAN, PBEsol and RPBE each relaxed it at 0 K within its space group, and searched its primitive cell for a lower electronic or magnetic state. Each keeps its own lattice. The main method is r²SCAN, whose lattice and moments any further method takes, with no such search. Spin–orbit coupling is left out unless it's named. The values are thermal means at 295 K over the interpolated bands' Fermi surface, of both spins. ρλ is the resistivity times the mean free path if every state has the same path, and at equal specularity and reflection a lower one usually means that walls and grain boundaries cost less. Its mean is that of the mean conductivity. The ballistic conductance is per area of the named plane. Sheets are counted in the double-zone scheme where the space group sticks bands together. These values have no lab check of their own.", "conventional_cell_by_method": {"r²SCAN": {"a_A": 4.3276}, "PBEsol": {"a_A": 4.2931}, "RPBE": {"a_A": 4.3593}}, "primitive_cell_in_r²SCAN": {"vectors_A": [[0.0, 2.1638, 2.1638], [2.1638, 0.0, 2.1638], [2.1638, 2.1638, 0.0]], "fractional_sites": [["Ti", 0.0, 0.0, 0.0], ["C", 0.5, 0.5, 0.5]]}, "by_method": {"r²SCAN": {"rho_lambda_1e-16_ohm_m2": 23.3, "ballistic_conductance_1e15_S_m2": {"(001)": 0.303, "(110)": 0.32, "(111)": 0.333, "mean over all planes": 0.322}, "area_of_both_spins_per_A2": 13.1, "mean_speed_1e5_m_s": 6.95, "states_per_eV_and_atom": 0.125}, "PBEsol": {"rho_lambda_1e-16_ohm_m2": 23.4, "ballistic_conductance_1e15_S_m2": {"(001)": 0.306, "(110)": 0.321, "(111)": 0.329, "mean over all planes": 0.321}, "area_of_both_spins_per_A2": 13.1, "mean_speed_1e5_m_s": 6.21, "states_per_eV_and_atom": 0.144}, "RPBE": {"rho_lambda_1e-16_ohm_m2": 23.5, "ballistic_conductance_1e15_S_m2": {"(001)": 0.302, "(110)": 0.318, "(111)": 0.33, "mean over all planes": 0.32}, "area_of_both_spins_per_A2": 13.0, "mean_speed_1e5_m_s": 6.21, "states_per_eV_and_atom": 0.145}, "r²SCAN with spin–orbit coupling": {"rho_lambda_1e-16_ohm_m2": 23.3, "ballistic_conductance_1e15_S_m2": {"(001)": 0.302, "(110)": 0.319, "(111)": 0.332, "mean over all planes": 0.321}, "area_of_both_spins_per_A2": 13.1, "mean_speed_1e5_m_s": 6.94, "states_per_eV_and_atom": 0.125}, "LAK": {"rho_lambda_1e-16_ohm_m2": 23.0, "ballistic_conductance_1e15_S_m2": {"(001)": 0.306, "(110)": 0.323, "(111)": 0.337, "mean over all planes": 0.326}, "area_of_both_spins_per_A2": 13.3, "mean_speed_1e5_m_s": 7.36, "states_per_eV_and_atom": 0.117}, "TASK": {"rho_lambda_1e-16_ohm_m2": 23.4, "ballistic_conductance_1e15_S_m2": {"(001)": 0.301, "(110)": 0.318, "(111)": 0.332, "mean over all planes": 0.321}, "area_of_both_spins_per_A2": 13.1, "mean_speed_1e5_m_s": 7.58, "states_per_eV_and_atom": 0.113}, "HSE06": {"rho_lambda_1e-16_ohm_m2": 23.6, "ballistic_conductance_1e15_S_m2": {"(001)": 0.298, "(110)": 0.315, "(111)": 0.328, "mean over all planes": 0.318}, "area_of_both_spins_per_A2": 12.9, "mean_speed_1e5_m_s": 8.83, "states_per_eV_and_atom": 0.0945}}, "mean_rho_lambda": {"range_across_methods_as_percent_of_their_mean": 2.6, "over_copper's_in_the_same_functional": {"r²SCAN": 3.54, "PBEsol": 3.58, "RPBE": 3.39, "r²SCAN with spin–orbit coupling": 3.54, "LAK": 3.49, "TASK": 3.56, "HSE06": 3.59}}, "sheets_in_r²SCAN_at_0_K_with_at_least_1_percent_of_the_area": [{"copies": 3, "form": "closed, around electrons", "percent_of_the_area": 59.0, "mean_speed_1e5_m_s": 6.23}, {"copies": 1, "form": "closed, around holes", "percent_of_the_area": 17.0, "mean_speed_1e5_m_s": 6.56}, {"copies": 1, "form": "closed, around holes", "percent_of_the_area": 15.0, "mean_speed_1e5_m_s": 7.8}, {"copies": 1, "form": "closed, around holes", "percent_of_the_area": 8.2, "mean_speed_1e5_m_s": 11.2}], "percent_of_the_projected_states_within_0.1_eV_of_the_Fermi_level_in_r²SCAN": {"Ti p": 1, "Ti d": 48, "C p": 51}, "run_times": ["r²SCAN relaxation of the crystal, with a search for lower electronic states, in the DFT code (2 atoms): 16 s on 16 vCPUs (AMD EPYC).", "PBEsol relaxation of the crystal, with a search for lower electronic states, in the DFT code (2 atoms): 9 s on 32 vCPUs (AMD EPYC).", "RPBE relaxation of the crystal, with a search for lower electronic states, in the DFT code (2 atoms): 9 s on 32 vCPUs (AMD EPYC).", "r²SCAN Fermi surface, in the DFT code (2 atoms): 6 s on 16 vCPUs (AMD EPYC).", "PBEsol Fermi surface, in the DFT code (2 atoms): 6 s on 16 vCPUs (AMD EPYC).", "RPBE Fermi surface, in the DFT code (2 atoms): 8 s on 16 vCPUs (AMD EPYC).", "r²SCAN with spin–orbit coupling Fermi surface, in the DFT code (2 atoms): 7 s on 16 vCPUs (AMD EPYC).", "LAK Fermi surface, in the DFT code (2 atoms): 5 s on 16 vCPUs (AMD EPYC).", "TASK Fermi surface, in the DFT code (2 atoms): 6 s on 16 vCPUs (AMD EPYC).", "HSE06 Fermi surface, in the DFT code (2 atoms): 8 s on 16 vCPUs (AMD EPYC)."]}